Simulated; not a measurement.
{"formula": "Cs4H4Te2O10·10H2O", "space_group": "P-1", "property": "Bader charges", "method": {"name": "r²SCAN, with Bader's analysis of the density", "program": "our DFT code", "known_error": "In our tests on over 100 crystals, our DFT code's and VASP's mean charges of an element differed by 0.01 e in the median, and by about 0.3 e at most, in perchlorates, where our DFT code's match a calculation with all the electrons."}, "notes": ["Sites are numbered by element in the order of the structure's list, and are given only where an element's atoms differ by 0.05 e or more.", "A Bader charge is not an oxidation state: in a salt it's usually smaller, and in an alloy it also counts how the atoms share the space.", "Our own script averages the atoms' charges, and gives any maximum of the density on a bond between two like atoms of a non-metal or metalloid to those atoms.", "The values leave out spin–orbit coupling.", "The remaining notes are on the crystal's structure and ground state.", "The gap in r²SCAN is typically 20 to 30% too narrow, by our tests."], "values": {"mean_charges_e": {"Cs": 0.9, "H": 0.62, "Te": 3.39, "O": -1.26}, "charges_of_unlike_sites_e": {"O1": -1.27, "O2": -1.26, "O3": -1.28, "O4": -1.25, "O5": -1.28, "O6": -1.26, "O7": -1.29, "O8": -1.27, "O9": -1.23, "O10": -1.24}, "mean_basin_volumes_Å3": {"Cs": 35.2, "H": 1.9, "Te": 8.8, "O": 17.7}}, "structure": {"cell": {"a": 7.275, "b": 8.459, "c": 9.521, "alpha": 101.4, "beta": 98.3, "gamma": 93.88}, "sites": [["Cs", "2i", 0.0571, 0.0528, 0.2097], ["Cs", "2i", 0.4386, 0.6302, 0.7176], ["H", "2i", 0.02, 0.5724, 0.1889], ["H", "2i", 0.0992, 0.4597, 0.3788], ["H", "2i", 0.09, 0.8654, 0.4966], ["H", "2i", 0.0976, 0.3463, 0.6954], ["H", "2i", 0.176, 0.337, 0.476], ["H", "2i", 0.2133, 0.3707, 0.0149], ["H", "2i", 0.2192, 0.6698, 0.0273], ["H", "2i", 0.2769, 0.2112, 0.927], ["H", "2i", 0.3147, 0.6467, 0.1759], ["H", "2i", 0.3414, 0.9382, 0.9231], ["H", "2i", 0.3628, 0.7476, 0.4055], ["H", "2i", 0.4221, 0.8946, 0.0719], ["Te", "2i", 0.3683, 0.0699, 0.6073], ["O", "2i", 0.0629, 0.4513, 0.7444], ["O", "2i", 0.1564, 0.1778, 0.5763], ["O", "2i", 0.211, 0.416, 0.4194], ["O", "2i", 0.2205, 0.594, 0.0918], ["O", "2i", 0.2125, 0.2543, 0.0079], ["O", "2i", 0.2191, 0.8551, 0.5395], ["O", "2i", 0.3124, 0.8737, 0.9937], ["O", "2i", 0.3751, 0.0655, 0.8024], ["O", "2i", 0.4147, 0.0595, 0.4034], ["O", "2i", 0.4572, 0.7286, 0.3418]], "relaxed_in": "r²SCAN", "starting_structure": "a guess, made by putting other elements into another crystal's structure, and relaxing or resizing it with learned potentials"}, "ground_state": {"method": "r²SCAN", "program": "our DFT code", "energy_above_hull_meV_per_atom": 0, "magnetic_order": "none"}, "run_times": {"this_property": ["Our DFT code, r²SCAN single point with Bader charges (50 atoms, 75 k-points): 13 s on 16 vCPUs (AMD EPYC)."]}}